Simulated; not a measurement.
{"reaction": "IrH(PF3)4 + CH3 → Ir(PF3)4 + CH4", "what": "Abstraction in the gas: CH3 takes H from Ir.", "about": "One reaction of two uncharged molecules in the gas. The first is a precursor for atomic layer or chemical vapour deposition, a fragment of one or the product of its earlier exchanges, and the other a co-reactant, etchant, by-product or radical that it may meet. Such reactions run where doses overlap, and are only analogues of those on a surface. The reaction was listed by rule, so the same pair may react faster in another way, and its molecules may never have been made. Each is taken as a monomer, though some, such as BH3 and many of Al's, dimerise. Formulas show which atoms are joined, and no multiple bonds.", "method": {"program": "PySCF 2.15.1, in Gaussian basis sets with density fitting. Elements beyond Kr have scalar-relativistic core potentials, and lighter ones no relativity.", "search": "The learned potential OrbMol-v2 searched each molecule's shapes, conformers and spins. It sought the path from random guesses with the bonds half made, and by drawing the free molecules together, and followed each saddle down on both sides. Isomers of one complex are taken to interconvert freely.", "structures": "The lowest few forms of each molecule and the lowest path's saddles were relaxed in ωB97X-D3(BJ), in def2-TZVP with def2-SVP on C and H. So were that path's intermediates, and the reactants' complex and the deepest one where the potential binds them by over 34 kJ/mol, in one whole spin. That functional also gave the harmonic vibrations (by finite differences), the dipoles, the Mayer bond orders and the Hirshfeld charges, whose free atoms are spherical, spin-restricted Hartree–Fock ones.", "energies": "Single points on those structures in def2-TZVPD, with no counterpoise correction. ωB97M-V is the main method, and each molecule has the spin that is lowest in it. Open shells are unrestricted, and so is a singlet saddle, pair's complex or molecule with a partly filled d shell, where ωB97X-D3(BJ) finds that lower. Those states were tested for stability only in that functional, from which the others start. The d⁰ molecules of Cr, Ru and Os were tested too, unless a doubt says otherwise, but are taken as open shells only where all four functionals prefer that by 8 kJ/mol or more, since exact exchange favours it. Other singlet molecules are restricted and untested. r²SCAN has no exact exchange, and usually puts barriers too low. Spin–orbit coupling is left out, but for the levels of free O, OH and halogen atoms, which are from separate first-order PBE0 runs in our DFT code.", "thermal_terms": "Ideal gases at 1 bar, of rigid rotors with unscaled harmonic vibrations, each in one conformer. The entropy of modes under about 100 cm⁻¹ is damped by Grimme's formula. All the methods share these terms.", "rates": "Transition-state theory from the free reactants over each saddle, with Eckart's tunnelling. That is in series with their meeting, as hard spheres 5 Å across, and with the products' parting, by detailed balance with such a meeting (or for a single product, with its falling apart at kT/h). They're forward rates, in the limit of high pressure, with any complex in a steady state. An error of 10 kJ/mol changes one eightfold at 300 °C. The shared entropies' error can be tenfold too, and isn't in the spread."}, "known_errors": ["Against measurements on small molecules, ωB97M-V missed three of our five marks. Its reaction enthalpies are off by 7 kJ/mol on average (8%) in 27 cases with no transition metal, which passed, and by 20 (24%) in 14 with one, which missed. Its 16 rates of abstraction are off threefold on average, which passed. Its 12 other rates are off twentyfold, and their changes between like cases by 106%, which missed. The worst are its only two of transition metals: Ti(NMe2)4 with NH3 is ten million times too slow, for no known reason, and Fe(CO)4 with H2, which changes spin, 20,000 times too fast. Its 20 activation energies are off by 7 kJ/mol (42%), which missed. In that order CCSD(T), which lacks that Ti case, is off by 6%, 16%, elevenfold, eightfold and 21%. Four more cases have no calculated rate. Nearly all the rates are of silanes and germanes, and none is of Mo, W, Ru, Rh or Ir, nor of an exchange between centres, a silylation, an addition to an oxo or a transfer of O.", "In 47 random cases with a rate, most of them small, a separate search from other random starts gave one over ten times higher in 1 (2%), by 300,000 times, and over ten times lower in 2.", "DFT refines only the potential's lowest saddle for a stage, unless that fails. "], "molecules": {"IrH(PF3)4": {"spin": "singlet", "reacting_bonds": ["Ir–H 1.63 Å, order 0.72"], "charges_e": ["Ir -0.23"], "dipole_D": 0.54, "symmetry_number": 3}, "CH3": {"spin": "doublet", "dipole_D": 0.0, "symmetry_number": 6}, "Ir(PF3)4": {"spin": "doublet", "charges_e": ["Ir -0.24"], "dipole_D": 0.05, "symmetry_number": 4}, "CH4": {"spin": "singlet", "reacting_bonds": ["C–H 1.10 Å, order 1.00"], "dipole_D": 0.0, "symmetry_number": 12}}, "reaction_enthalpy_at_298_K_kJ_mol": {"ωB97M-V": -87.1, "PW6B95-D3(BJ)": -103.7, "PBE0-D3(BJ)": -91.4, "r²SCAN-D4": -86.0, "range": "17.7 kJ/mol, 19% of their mean size", "signs": "agree"}, "of_which_zero_point_kJ_mol": 17.4, "reaction_entropy_at_298_K_J_mol_K": -3.1, "ωB97M-V_reaction_free_energy_at_1_bar_kJ_mol": {"100 °C": -85.8, "200 °C": -85.0, "300 °C": -83.9, "400 °C": -82.7}, "paths": [{"whole_spin": "doublet", "tries": 176, "path": "The lowest found. A lower one may exist.", "stages": [{"imaginary_mode_cm-1": "210i", "enthalpy_over_the_free_reactants_at_298_K_kJ_mol": {"ωB97M-V": -0.2, "PW6B95-D3(BJ)": -6.4, "PBE0-D3(BJ)": -10.3, "r²SCAN-D4": -8.4, "range": "10.1 kJ/mol, of values near zero", "signs": "too near zero to tell"}, "of_which_zero_point_kJ_mol": 3.4, "entropy_at_298_K_J_mol_K": -135.0, "parting": ["Ir–H 1.67 Å, order 0.61"], "forming": ["C–H 1.86 Å, order 0.15"], "charge_on_the_first_reactants_atoms_e": -0.04, "spin_on_them": 0.19, "structure_Å": "Ir 0.00 0.00 0.00; F -1.95 -1.98 1.70; P -1.28 -1.77 0.31; F -0.70 -3.20 0.11; F -2.57 -1.93 -0.55; F 0.10 0.76 3.17; P 0.76 1.04 1.78; F 0.68 2.60 1.85; F 2.26 0.87 2.21; F -1.65 1.02 -2.62; P -0.31 1.19 -1.83; F -0.33 2.75 -1.73; F 0.68 1.05 -3.03; F 2.64 -1.87 0.47; P 1.87 -1.05 -0.59; F 1.81 -2.12 -1.72; F 3.06 -0.20 -1.14; H -1.40 0.79 0.45; C -2.95 1.68 0.96; H -3.59 1.33 0.14; H -2.55 2.70 0.90; H -3.06 1.22 1.94"}], "lowest_complexes_found": [{"what": "the reactants' complex", "enthalpy_over_the_free_reactants_at_298_K_kJ_mol": {"ωB97M-V": -3.9, "PW6B95-D3(BJ)": -5.2, "PBE0-D3(BJ)": -5.4, "r²SCAN-D4": -3.9, "range": "1.5 kJ/mol, of values near zero", "signs": "agree"}, "entropy_at_298_K_J_mol_K": -95.7, "parting": ["Ir–H 1.63 Å, order 0.71"], "forming": ["C–H 2.63 Å, order 0.00"], "charge_on_the_first_reactants_atoms_e": 0.0, "spin_on_them": 0.05}]}], "rates": {"°C": [100, 200, 300, 400], "log10_rate_constant_cm3_per_molecule_and_s": {"ωB97M-V": [-13.6, -13.5, -13.4, -13.4], "PW6B95-D3(BJ)": [-12.7, -12.8, -12.9, -12.9], "PBE0-D3(BJ)": [-12.2, -12.4, -12.5, -12.6], "r²SCAN-D4": [-12.4, -12.6, -12.7, -12.8], "range": [1.4, 1.1, 0.9, 0.8]}, "ωB97M-V_log10_chance_per_collision": [-4.3, -4.3, -4.3, -4.3], "ωB97M-V_limited_at_300_°C_by": "a saddle", "ωB97M-V_tunnelling_factor_at_the_highest_saddle": [1.0, 1.0, 1.0, 1.0]}, "doubts": ["An open 5d shell has strong spin–orbit coupling, which is left out, and can move these energies by tens of kJ/mol.", "Some of these results are doubtful; see the notes after them."], "notes_on_the_results": {"doubts": ["Its highest saddle lies below the free reactants in electronic energy, where transition-state theory overstates the rate. No barrier was sought on the way into the complex before it."]}, "run_times": ["search over shapes, conformers and spins, with the learned potential OrbMol-v2, 4 runs (4 to 18 atoms): 9 to 39 s each on 4 vCPUs (AMD EPYC, Intel Xeon).", "ωB97X-D3(BJ) relaxations and vibrations, and single points in four functionals, in PySCF, 2 runs (17 to 18 atoms): 4,472 to 9,120 s each on 32 vCPUs (AMD EPYC).", "ωB97X-D3(BJ) relaxations and vibrations, and single points in four functionals, in PySCF, 2 runs (4 to 5 atoms): 15 to 17 s each on 4 vCPUs (AMD EPYC).", "search for a reaction's path, with the learned potential OrbMol-v2, 2 runs (22 atoms): 375 to 811 s each on 16 vCPUs (AMD EPYC, Intel Xeon).", "ωB97X-D3(BJ) saddle search and vibrations, and single points in four functionals, in PySCF (22 atoms): 7,804 s on 32 vCPUs (AMD EPYC).", "ωB97X-D3(BJ) relaxation of a complex, its vibrations, and single points in four functionals, in PySCF (22 atoms): 12,689 s on 32 vCPUs (AMD EPYC)."]}